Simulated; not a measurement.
{"film": "amorphous In–Ga oxide (In:Ga = 1:2)", "defect": "one added O", "series": "Added O atoms in amorphous In–Ga oxide (In:Ga = 1:2), from site to site", "method": "Plane-wave PAW DFT in our DFT code, at the one k-point (¼, ¼, ¼) and at the film's own fixed lattice. r²SCAN found the structures, with the middle of a smooth cutoff at 330 eV in the searches and then at 540 eV. HSE06, DD-PBE0 and HISS are single points at those structures, at 510 eV. DD-PBE0 has 1/ε∞ = 0.284 of exact exchange, by the film's calculated ε∞, and HISS is a double range-separated hybrid. An even number of electrons was relaxed without spin, and then tested for a lower magnetic state in r²SCAN, but in the hybrids only at a peroxide's saddles with a narrow gap. \"HSE06, relaxed\" is no single point, but has each structure converged again in HSE06. At each charge DFT relaxed starting structures about the site. Where a first round of those gave a form of the wanted sort, with an even number of electrons, a learned potential proposed more. The lowest form of that sort was taken, which needn't be the lowest in the cell. Where hops were searched, it then settled, step by step, into any lower minimum that it reaches with its charge kept, either over less than 0.2 eV or, if that minimum is no hop away, by a way no higher than its lowest hop. The film wasn't annealed about it. At −2 the added O is an oxide ion like the rest, and is taken to be the one that is left over when all O are matched to the perfect film's sites by the least movement. At 0 two O are bonded, as a peroxide. The first starts lay within about 3.5 Å of the chosen O, and were followed wherever they relaxed to. The charge −1, which has one hole within 4.2 Å of the added O, was searched from their forms. A single hole counts as trapped if two atoms have at least 0.45 of its spin in r²SCAN, by Hirshfeld's moments. r²SCAN tends to spread a hole, and to distort the film too little about it. It may find none where a hybrid would, and the hybrids' single points may bind one too weakly. That, or a missed form, would make the correlation energy U too low. So a hole was also relaxed in HSE06 directly, with the metals pushed back from one O near the defect, and the spin set there. It began from r²SCAN's lowest minimum, or from the form with no hole, and r²SCAN's starts may include its result. In \"HSE06, relaxed\", levels and comparisons between sites take the lower of the two forms, unless that hole went over 4.2 Å away. Where it's over 0.1 eV the lower, those comparisons leave out the other methods' values that involve this charge, as a film's means always do. They leave out those values in every method where HSE06's hole didn't stay at the defect, and r²SCAN's lies over 0.2 eV above one that spread or went elsewhere. A hop moves the defect by over 1.5 Å, or changes which anions are bonded to each other. It keeps its charge all the way, and in r²SCAN has a barrier back of at least 0.15 eV. Ways on which the charge leaves for a band weren't aimed at, and don't count. An oxide ion often moves by pushing on the next, so any O within 3 Å of it may make that move. But where the spare's own place moves no more than 1.5 Å, it's called a rearrangement, and isn't ranked among the ion's hops. A peroxide's paths were searched without spin, so a lower one on which its two holes part would be missed. A hop's barrier is r²SCAN's highest saddle over the start, with no zero-point energy or correction for images. Where it has several, those within 0.1 eV of that one were tested too, and some lower ones, as where its prefactor is large. So was every saddle at which a peroxide's bond is over 1.6 Å long, or shared with a third O, as the hybrids raise those. Its rate adds the waiting time over any of them that lengthens the wait by a quarter or more in some method. An untested one may still be the slowest. A rate is along that one way, and counts no time in any minimum but the start. A hop's end may fall further. A single hop may be undone, so these aren't the activation energies of diffusion. Climbing-image nudged elastic bands (NEBs) ran towards the likeliest neighbouring minima. A saddle was sought at each hump, and any that converged was relaxed down both sides, until saddles, or NEBs with no hump, joined the two ends, or a few rounds had run. The lowest hops found are given, with each sort of end in turn. Rates are from harmonic transition-state theory with quantum modes and no thermal expansion, times Skodje and Truhlar's tunnelling factor for a parabolic barrier. A prefactor is one saddle's rate divided by exp(−barrier/kT), so it includes the zero-point energy, which the barrier leaves out. Every method's rate has r²SCAN's prefactor, in which any other mode within 15 cm⁻¹ of zero counts as 15. The modes are the whole cell's, at the lower cutoff. Structures and charges are r²SCAN's. A way that was still unjoined after a few rounds of NEBs was dropped, unless those put it under every joined hop, in which case more were run. In, Ga and Zn count as bonded to O, F or N within 2.65, 2.35 and 2.5 Å, and to Cl within 0.35 more. Two anions are bonded within 2.1 Å, or 2.3 with Cl. A metal's count of O leaves out an added O₂. Its bond to O is broken or made if it passes that length by 0.15 Å on both sides.", "film's_making": "The film is modelled by 8 cubic, periodic and stoichiometric cells of 180 atoms, with no surface and no hydrogen of their own. A learned potential cooled each from a melt, at 10 K/ps from 1,900 to 700 K, at no pressure. r²SCAN relaxed the cells to zero pressure, though a cube keeps a shear stress of about 1 GPa, and aged them: it put a vacancy (neutral, and +2) or a proton at each O, or a hydride beside each metal atom, relaxed, undid that and relaxed again, and kept any form that was over 0.04 eV lower with no O–O or metal–metal bond. A wider search can still find lower ones. A sputtered or ALD film isn't made so, and its structure may differ.", "known_errors": "At 14 sites of seven such defects in two compositions, r²SCAN's search was repeated with about twice the starts and paths. Two, of F and Cl in an O's place, found lower starts and hadn't ended. Of the others' 14 lowest barriers, eight stayed within 0.05 eV, and six fell, by 3 to 23%, so a lower hop is often missed. Converged again in cells four times as large, in r²SCAN at the lower cutoff, 13 barriers moved by 0.06 eV (root mean square; 4% of their mean), and one of them by about 20%. Another, which moves 26 atoms, didn't converge there. At the same structures, 94 r²SCAN barriers, none of them O₂'s, differed in VASP by 0.05 eV (root mean square; 4% of their mean), and the oxide ion's by 9%. Against the RPA at the same structures, 131 barriers of F, Cl, N₂ and the oxide ion differed by 8% in r²SCAN, 4% in HSE06, 5% in DD-PBE0 and 14% in HISS (root mean squares, over their mean of 1.3 eV). But 31 of a peroxide were on average 5% under the RPA's in r²SCAN, and 28% over it in HSE06, 33% in DD-PBE0 and 55% in HISS. These defects' prefactors weren't tested, and nor was the harmonic approximation.", "lab_check": "We know of no measured barrier or rate that is surely this defect's, so these values are unchecked.", "cell": {"atoms": "In24 Ga48 O108", "side_Å": 13.04, "film's_density_g/cm³": 5.82}, "site": "cell 5, site 87, an O that was chosen at random, apart from its cell's others", "charges": [{"charge": "−2", "start": {"it_is": "an oxide ion", "its_anions": [{"atom": "O", "its_metals_(and_how_many_O_each_has)": "Ga at 1.88 Å (5 O), In at 2.06 Å (5 O), In at 2.06 Å (5 O)", "Bader_charge_e": -1.27}]}, "other_charges'_lowest_forms,_with_electrons_at_the_conduction_edge": {"0": {"away_Å": 7.7, "over_this_start,_with_that_move_but_no_barrier_eV": {"r²SCAN": 2.47, "HSE06": 2.81, "DD-PBE0": 3.7, "HISS": 3.68, "HSE06, relaxed": 2.89}}, "−1": {"away_Å": 0.2, "over_this_start,_with_that_move_but_no_barrier_eV": {"r²SCAN": 0.92, "HSE06": 1.34, "DD-PBE0": 1.82, "HISS": 1.94, "HSE06, relaxed": 1.38}}}, "search": "22 relaxations at neighbouring places, 15 NEBs and 19 saddles, some of which may be the same", "hops": [{"hop": "the spare oxide ion moves on", "the_spare's_place_moves,_whichever_O_takes_it,_by_Å": 5.24, "saddles_on_the_way": 2, "film's_change": {"furthest_move": "O by 2.37 Å", "move_over_0.5_Å": "7 O, 3 In and 2 Ga", "bonds_broken": "6 In–O and 4 Ga–O", "bonds_made": "4 In–O and 4 Ga–O"}, "saddle": {"its_unstable_mode_moves_most": "O", "moving_O's_metals": "Ga at 1.80 Å (4 O), In at 2.06 Å (5 O)", "atoms_within_3.5_Å_of_the_moving_O_xyz": "O 0.00 0.00 0.00; Ga -1.59 0.71 0.47; In 1.00 1.00 -1.50; O -1.68 -0.30 2.03; In 0.32 -0.21 2.66; O -1.19 2.48 0.86; O -0.87 2.11 -1.88; O 1.93 2.24 0.06; O -1.15 -2.78 -0.26; O 2.25 -0.51 2.00; O 2.14 -2.36 -0.48; O 1.92 -0.52 -2.54; O -3.24 0.63 -0.38; Ga 0.53 3.20 0.89; Ga 0.64 -3.40 -0.16", "imaginary_wavenumber_cm⁻¹": 63}, "end": {"it_is": "an oxide ion", "its_anions": [{"atom": "O", "its_metals_(and_how_many_O_each_has)": "Ga at 1.99 Å (5 O), Ga at 1.99 Å (5 O), In at 2.21 Å (5 O), In at 2.24 Å (5 O)", "Bader_charge_e": -1.31}]}, "end_over_the_start_eV": {"r²SCAN": 0.69, "HSE06": 0.78, "DD-PBE0": 0.83, "HISS": 1.05, "HSE06, relaxed": 0.76}, "barrier_eV": {"r²SCAN": 0.89, "HSE06": 1.0, "DD-PBE0": 1.05, "HSE06, relaxed": 1.0}, "barrier's_range_across_methods": {"eV": 0.33, "percent_of_their_mean": 32}, "zero-point_change_eV": -0.07, "other_saddles_that_slow_it": [{"over_r²SCAN's_highest_eV": {"r²SCAN": -0.03, "HSE06": 0.02, "DD-PBE0": 0.04, "HISS": 0.17}, "imaginary_wavenumber_cm⁻¹": 76, "zero-point_change_eV": -0.11, "prefactor_THz": {"100 °C": 1300.0, "250 °C": 880.0, "400 °C": 740.0}}], "rates": {"100 °C": {"prefactor_THz": 190.0, "log10_of_the_rate_per_second": {"r²SCAN": 2.2, "HSE06": 0.6, "DD-PBE0": -0.1, "HISS": -3.6, "HSE06, relaxed": 0.7}, "range_in_decades": 5.8}, "250 °C": {"prefactor_THz": 150.0, "log10_of_the_rate_per_second": {"r²SCAN": 5.6, "HSE06": 4.4, "DD-PBE0": 3.9, "HISS": 1.6, "HSE06, relaxed": 4.4}, "range_in_decades": 4.0}, "400 °C": {"prefactor_THz": 140.0, "log10_of_the_rate_per_second": {"r²SCAN": 7.4, "HSE06": 6.5, "DD-PBE0": 6.1, "HISS": 4.4, "HSE06, relaxed": 6.5}, "range_in_decades": 3.0}}, "notes": ["Its rates count the other saddle given too, while the barrier and the prefactor beside them are those of r²SCAN's highest alone. A height over it is from single points at both saddles, as the search left them, with spin tested only at a narrow gap. Relaxed HSE06 takes HSE06's."]}, {"hop": "the spare oxide ion moves on", "the_spare's_place_moves,_whichever_O_takes_it,_by_Å": 4.08, "saddles_on_the_way": 1, "film's_change": {"furthest_move": "O by 1.54 Å", "move_over_0.5_Å": "5 O and 2 In", "bonds_broken": "4 In–O and 2 Ga–O", "bonds_made": "3 In–O and 4 Ga–O"}, "saddle": {"its_unstable_mode_moves_most": "O", "moving_O's_metals": "In at 2.00 Å (5 O), In at 2.02 Å (5 O)", "atoms_within_3.5_Å_of_the_moving_O_xyz": "O 0.00 0.00 0.00; In 1.75 -0.91 -0.32; In -0.76 1.65 0.88; Ga -0.04 1.36 -2.14; O -2.45 -0.56 0.58; O 0.44 2.55 -0.84; O -1.45 0.11 -2.34; O 1.04 -2.50 0.92; Ga 0.29 -1.56 2.39; O 2.69 0.83 0.54; O 0.94 -1.87 -2.17; O 0.48 1.74 2.65; O 1.80 -0.54 2.79; Ga -0.60 -1.32 -3.10; Ga 2.26 1.36 2.26", "imaginary_wavenumber_cm⁻¹": 214}, "end": {"it_is": "an oxide ion", "its_anions": [{"atom": "O", "its_metals_(and_how_many_O_each_has)": "Ga at 1.80 Å (4 O), Ga at 1.94 Å (6 O), Ga at 2.03 Å (6 O)", "Bader_charge_e": -1.33}]}, "end_over_the_start_eV": {"r²SCAN": 0.41, "HSE06": 0.39, "DD-PBE0": 0.39, "HISS": 0.41, "HSE06, relaxed": 0.37}, "barrier_eV": {"r²SCAN": 1.13, "HSE06": 1.19, "DD-PBE0": 1.21, "HISS": 1.32, "HSE06, relaxed": 1.18}, "barrier's_range_across_methods": {"eV": 0.19, "percent_of_their_mean": 16}, "zero-point_change_eV": -0.04, "rates": {"100 °C": {"prefactor_THz": 32.0, "log10_of_the_rate_per_second": {"r²SCAN": -1.8, "HSE06": -2.5, "DD-PBE0": -2.9, "HISS": -4.4, "HSE06, relaxed": -2.5}, "range_in_decades": 2.6}, "250 °C": {"prefactor_THz": 28.0, "log10_of_the_rate_per_second": {"r²SCAN": 2.5, "HSE06": 2.0, "DD-PBE0": 1.8, "HISS": 0.7, "HSE06, relaxed": 2.1}, "range_in_decades": 1.8}, "400 °C": {"prefactor_THz": 27.0, "log10_of_the_rate_per_second": {"r²SCAN": 4.9, "HSE06": 4.5, "DD-PBE0": 4.3, "HISS": 3.5, "HSE06, relaxed": 4.6}, "range_in_decades": 1.4}}}], "barriers_of_the_other_hops_that_were_found,_in_r²SCAN_at_the_lower_cutoff_eV": [1.33, 2.38]}, {"charge": "0", "start": {"it_is": "a peroxide ion", "bonds": ["O–O at 1.467 Å"], "its_anions": [{"atom": "O", "its_metals_(and_how_many_O_each_has)": "Ga at 1.95 Å (5 O), In at 2.31 Å (5 O), In at 2.54 Å (7 O)", "Bader_charge_e": -0.73}, {"atom": "O", "its_metals_(and_how_many_O_each_has)": "In at 2.19 Å (6 O), In at 2.22 Å (7 O), In at 2.49 Å (5 O)", "Bader_charge_e": -0.72}]}, "other_charges'_lowest_forms,_with_electrons_at_the_conduction_edge": {"−1": {"away_Å": 7.9, "over_this_start,_with_that_move_but_no_barrier_eV": {"r²SCAN": -1.56, "HSE06": -1.48, "DD-PBE0": -1.88, "HISS": -1.74, "HSE06, relaxed": -1.51}}, "−2": {"away_Å": 7.7, "over_this_start,_with_that_move_but_no_barrier_eV": {"r²SCAN": -2.47, "HSE06": -2.81, "DD-PBE0": -3.7, "HISS": -3.68, "HSE06, relaxed": -2.89}}}, "search": "36 relaxations at neighbouring places, 16 NEBs and 21 saddles, some of which may be the same", "hops": [{"hop": "the O–O bond passes to another pair of O", "saddles_on_the_way": 3, "film's_change": {"furthest_move": "O by 1.44 Å", "move_over_0.5_Å": "2 O and 1 In", "bonds_broken": "2 In–O and 1 Ga–O", "bonds_made": "3 In–O and 2 Ga–O"}, "saddle": {"its_unstable_mode_moves_most": "O", "bonds": ["O–O at 1.774 Å", "O–O at 1.987 Å"], "its_anions": [{"atom": "O", "its_metals_(and_how_many_O_each_has)": "Ga at 2.15 Å (5 O), In at 2.23 Å (7 O), In at 2.24 Å (5 O), In at 2.46 Å (7 O)", "Bader_charge_e": -1.0}, {"atom": "O", "its_metals_(and_how_many_O_each_has)": "Ga at 1.97 Å (5 O), In at 2.15 Å (5 O), In at 2.26 Å (6 O)", "Bader_charge_e": -1.11}, {"atom": "O", "its_metals_(and_how_many_O_each_has)": "Ga at 1.97 Å (5 O), In at 2.51 Å (7 O), In at 2.51 Å (7 O)", "Bader_charge_e": -0.71}], "moving_O's_metals": "Ga at 1.97 Å (5 O), In at 2.51 Å (7 O), In at 2.51 Å (7 O)", "atoms_within_3.5_Å_of_the_moving_O_xyz": "O 0.00 0.00 0.00; O -0.74 1.48 -0.65; Ga -0.93 -1.03 -1.40; O 0.71 -1.60 0.95; In 1.57 1.28 -1.48; In -0.93 1.74 1.55; O 0.53 -0.16 -2.67; In 2.06 -0.19 1.85; O -2.14 -1.93 -0.18; O 0.18 -2.55 -1.58; O 2.94 0.60 0.16; In -1.33 -2.04 1.80; O 0.65 0.96 2.81; O -2.12 0.00 2.32; O -2.31 -0.14 -2.24; In -2.92 1.50 -1.17; O 0.22 3.40 0.75", "imaginary_wavenumber_cm⁻¹": 269}, "end": {"it_is": "a peroxide ion", "bonds": ["O–O at 1.491 Å"], "its_anions": [{"atom": "O", "its_metals_(and_how_many_O_each_has)": "Ga at 2.13 Å (5 O), In at 2.26 Å (5 O), In at 2.38 Å (6 O)", "Bader_charge_e": -0.75}, {"atom": "O", "its_metals_(and_how_many_O_each_has)": "Ga at 1.97 Å (5 O), In at 2.62 Å (7 O)", "Bader_charge_e": -0.71}]}, "end_over_the_start_eV": {"r²SCAN": 0.12, "HSE06": 0.21, "DD-PBE0": 0.24, "HISS": 0.37, "HSE06, relaxed": 0.19}, "barrier_eV": {"r²SCAN": 0.76, "HSE06": 1.19, "DD-PBE0": 1.29, "HSE06, relaxed": 1.18}, "barrier's_range_across_methods": {"eV": 0.86, "percent_of_their_mean": 71}, "zero-point_change_eV": -0.08, "other_saddles_that_slow_it": [{"over_r²SCAN's_highest_eV": {"r²SCAN": -0.03, "HSE06": -0.45, "DD-PBE0": -0.54, "HISS": -0.81}, "imaginary_wavenumber_cm⁻¹": 82, "zero-point_change_eV": -0.01, "prefactor_THz": {"100 °C": 3.9, "250 °C": 3.8, "400 °C": 3.8}}], "rates": {"100 °C": {"prefactor_THz": 66.0, "log10_of_the_rate_per_second": {"r²SCAN": 2.7, "HSE06": -2.2, "DD-PBE0": -3.6, "HISS": -8.1, "HSE06, relaxed": -2.1}, "range_in_decades": 10.8}, "250 °C": {"prefactor_THz": 44.0, "log10_of_the_rate_per_second": {"r²SCAN": 5.5, "HSE06": 2.2, "DD-PBE0": 1.2, "HISS": -2.0, "HSE06, relaxed": 2.3}, "range_in_decades": 7.5}, "400 °C": {"prefactor_THz": 37.0, "log10_of_the_rate_per_second": {"r²SCAN": 7.0, "HSE06": 4.7, "DD-PBE0": 3.9, "HISS": 1.4, "HSE06, relaxed": 4.7}, "range_in_decades": 5.7}}, "notes": ["Its rates count the other saddle given too, while the barrier and the prefactor beside them are those of r²SCAN's highest alone. A height over it is from single points at both saddles, as the search left them, with spin tested only at a narrow gap. Relaxed HSE06 takes HSE06's."]}], "barriers_of_the_other_hops_that_were_found,_in_r²SCAN_at_the_lower_cutoff_eV": [1.07, 1.24, 1.48, 1.48, 1.57, 1.61, 1.61], "notes": ["r²SCAN's search also met a minimum 0.21 eV under the start, with the defect 2.3 Å away and 4 of the atoms moved by over 0.5 Å.", "In r²SCAN, HSE06, DD-PBE0, HISS and relaxed HSE06, another charge's lowest form lies under the top of every hop that was found, so it may sooner change its charge in a film that has free electrons. Doing so in place may take more."]}], "note_on_the_runs": "A run of rough relaxations has up to four, with the time of all and the steps of the longest.", "run_times": ["rough r²SCAN relaxations of a search, in our DFT code, 15 runs (181 atoms): 408 to 1,272 s each on 4 vCPUs (AMD EPYC, AMD EPYC 9755, Intel Xeon).", "rough r²SCAN bands, with their saddles and descents, in our DFT code, 31 runs (181 atoms): 266 to 4,918 s each on 4 vCPUs (AMD EPYC, AMD EPYC 9755, Intel Xeon).", "r²SCAN saddle search and single point, in our DFT code, 3 runs (181 atoms): 294 to 746 s each on 8 vCPUs (AMD EPYC, Intel Xeon).", "single points in HSE06, DD-PBE0, HISS, with the search for lower states, in our DFT code (181 atoms): 39 s on one H100.", "HSE06 saddle search and single point, in our DFT code, 3 runs (181 atoms): 650 to 1,635 s each on 16 vCPUs (AMD EPYC, Intel Xeon, Intel Xeon 6975P-C).", "r²SCAN relaxation and single point, in our DFT code, 3 runs (181 atoms): 201 to 506 s each on 8 vCPUs (AMD EPYC, Intel Xeon).", "single points in HSE06, DD-PBE0, HISS, with the search for lower states, in our DFT code, 5 runs (181 atoms): 815 to 1,425 s each on 16 vCPUs (AMD EPYC, AMD EPYC 9755).", "HSE06 relaxation and single point, in our DFT code, 3 runs (181 atoms): 472 to 1,267 s each on 16 vCPUs (AMD EPYC, AMD EPYC 9755, Intel Xeon).", "the whole cell's rough r²SCAN force constants, by finite differences, in our DFT code, 5 runs (181 atoms): 12,627 to 42,367 s each on 4 vCPUs (AMD EPYC, Intel Xeon).", "the whole cell's rough r²SCAN force constants, by finite differences, in our DFT code, 2 runs (181 atoms): 187 to 220 s each on one H100.", "single points in r²SCAN, HSE06, DD-PBE0, HISS, with the search for lower states, in our DFT code, 4 runs (181 atoms): 41 to 69 s each on one H100."]}